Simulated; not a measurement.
{"material": "P6₃/mmc Pt₂Si₃(10-10) on Fm-3m MgS(100)", "family": "metals on semiconductors and insulators", "design": {"substrate": "MgS", "film": "Pt2Si3", "fit": 1}, "method": "One abrupt interface between two stoichiometric slabs in vacuum, at 0 K, with the film strained to the substrate. Indices are on the axes of each space group's standard setting. Each crystal was relaxed beforehand in r²SCAN+rVV10 in VASP. The learned potential PET-MAD ranked its faces and endings, and with D3 chose the arrangement, and but for magnetic metals and some other magnets set the film's thinning and inner displacements and each slab's far face, which DFT holds as they are. r²SCAN+rVV10 in our DFT code (PAW, 480 eV, dipole correction) relaxed up to 6 Å on each side of the interface, and the same atoms of each slab alone, for up to three pairs of endings. The values are those of the pair with the highest work of separation less the cost of its two cuts, which is the potential's less what the bare slabs gain in DFT. Band edges are those of the unstrained bulk crystals in HSE06, plus any spin–orbit shift from r²SCAN in VASP, lined up by the atoms' potentials in each slab's middle, and followed to the interface along any field there.", "check_against_measurements": {"summary": "The barriers were compared with published measurements on 249 pairs, whatever face was measured and with a pair's two barriers related by its measured gap, and were 0.45 eV off for electrons and 0.53 for holes (root mean square), with the largest misses on wide gaps. Their differences between two substrates under one metal beat predicting none, though for electrons only narrowly without the gaps of over 5 eV, but those between two metals on one substrate didn't: they were 0.44 eV off against 0.38, though 70% of those measured at 0.2 eV or more had the right sign. The works were compared with those of 62 pairs, mostly from liquid drops on ceramics or glass and then raised by 28% (the median by which the solid metals' calculated surface energies exceed their liquids' measured surface tensions), and were 0.76 J/m² too high on average, most of all on nitrides, SiC and diamond, and their differences were worse than predicting none (1.04 against 0.54 J/m²). The dipole is unchecked. Where two metals' barriers were calculated to differ by 0.65 eV or more, the measured difference was typically a third of that, so a ranking of metals is the calculation's, and may not hold in real contacts. The 25 electron barriers that were calculated at 0.6 eV or less, with 1.5 eV or more for holes, were 0.5 eV too low on average. About a fifth of the library was added after this comparison: most of its magnets, ordered alloys and semimetals, every crystal of over 24 atoms, and those with Pr, Nd or a noble gas. Eleven electron barriers with those metals, seven of them Cr's, were then 0.77 eV off, or 0.43 without Cr on BN, which was 2.2 eV too low. Three more were stopped unfinished.", "properties": {"electron barrier": {"bar": "missed, with an error in a change of substrate of 0.63 eV, against a bar of 0.40 and 1.31 for predicting no change", "least_change_taken_as_resolved": "0.65 eV"}, "hole barrier": {"bar": "missed, with an error in a change of substrate of 0.80 eV, against a bar of 0.40 and 1.71 for predicting no change", "least_change_taken_as_resolved": "0.8 eV"}}, "failed": {"a barrier's change between two metals on one substrate": "an error of 0.44 eV, against a bar of 0.40 and 0.38 for predicting no change", "work of separation": "an error in a change of 1.04 J/m², against a bar of 0.45 and 0.54 for predicting no change"}}, "known_limit": "Against measurements of liquid metals on crystals with a gap, this method's works of separation did worse than predicting no change. They are those of ideal, clean faces, and can be many times the measured ones, above all on diamond, SiC and nitrides. Our DFT code often warns that a k-mesh, which is shifted off Γ, lacks the crystal's symmetry. For 107 bulk crystals with that warning, the HSE06 gaps were within 0.1 eV of VASP's. Its effect on the slabs is untested.", "warnings": ["Nothing tests how far the two crystals would react in time, or whether this interface could be grown. Other faces, endings or oxygen contents can give very different values."], "substrate": {"formula": "MgS", "space_group": "Fm-3m", "lattice_lengths_A": [5.18, 5.18, 5.18], "face": "(100)", "cells_in_the_ending": 1, "outer_planes_before_relaxing": "MgS, MgS at 2.6 Å", "on_the_relaxed_bare_face": "each element's outermost atom lies at a depth of 0.0 Å for S and 0.2 Å for Mg", "hse06_gap_eV": 3.83, "r2scan_rvv10_gap_without_spin_orbit_coupling_eV": 3.46, "spin_orbit_coupling_included": false, "bare_ionisation_energy_eV": 5.99, "bare_electron_affinity_eV": 2.15}, "film": {"formula": "Pt2Si3", "space_group": "P6_3/mmc", "lattice_lengths_A": [3.903, 3.903, 12.003], "face": "(10-10)", "cells_in_the_ending": 1, "outer_planes_before_relaxing": "Si, Pt₂Si₂ at 1.1 Å, Pt₂Si₂ at 2.3 Å (the cut goes through a plane of Si₂, and leaves it partly filled, with Si)", "on_the_relaxed_bare_face": "each element's outermost atom lies at a depth of 0.0 Å for Si and 0.6 Å for Pt", "note": "The lattice lengths are the unstrained crystal's, and the bare levels the strained film's.", "bare_work_function_eV": 4.94}, "fit": "3 cells of Pt₂Si₃(10-10) on 10 of MgS(100), with [0001] along [01-2], in 134.2 Å² and 260 atoms; the film is strained by −1.1% and −3.5% in the plane and +2.9% along its normal", "values": {"electron_barrier_eV": 1.56, "hole_barrier_eV": 2.27, "work_of_separation_J_per_m2": 0.66, "shortest_distance_across_A": 2.24, "interface_dipole_eV": 1.23}, "standard_errors": {}, "definitions": {"electron_barrier_eV": "The substrate's conduction edge less the Fermi level.", "hole_barrier_eV": "The Fermi level less the substrate's valence edge.", "work_of_separation_J_per_m2": "The energy to part the interface into two relaxed slabs, with the film still strained.", "shortest_distance_across_A": "The shortest distance between an atom of the substrate and one of the film.", "interface_dipole_eV": "How far joining raises the film's levels against the substrate's, from where a common vacuum level puts them."}, "search": ["the learned potential PET-MAD, with D3's dispersion, relaxed 32 placings, and has a work of separation of 0.63 J/m² for this one", "MgS ends, before relaxing and in one cell of its face, in MgS, MgS at 2.6 Å", "Pt₂Si₃ ends, before relaxing and in one cell of its face, in Si, Pt₂Si₂ at 1.1 Å, Pt₂Si₂ at 2.3 Å (the cut goes through a plane of Si₂, and leaves it partly filled, with Si)"], "other_endings": [], "bonding": "shortest distance across 2.24 Å (Si–S, the film's atom first); contacts within 1.17 times their covalent radii and 0.7 Å of both atoms' shortest: Si–S 3.7 per nm² at 2.24–2.37 Å, Pt–Mg 4.5 per nm² at 2.81–3.19 Å", "structure": {"cell_A": [[3.663, 10.989, 0.0], [-10.989, 3.663, 0.0], [0.0, 0.0, 44.8]], "symbols": "Mg S Mg S Mg S Mg S Mg S Mg S Mg S Mg S Mg S Mg S Mg S Mg S Mg S Mg S Mg S Mg S Mg S Mg S Mg S Mg S Mg S Mg S Mg S Mg S Mg S Mg S Mg S Mg S Mg S Mg S Mg S Mg S Mg S Mg S Mg S Mg S Mg S Mg S Mg S Mg S Mg S Mg S Mg S Mg S Mg S Mg S Mg S Mg S Mg S Mg S Mg S Mg S Mg S Mg S Mg S Mg S Mg S Mg S Mg S Mg S Mg S Mg S Mg S Mg S Mg S Mg S Mg S Mg S Mg S Mg S Si Pt Pt Si Si Pt Pt Si Si Si Si Pt Pt Si Si Pt Pt Si Si Si Si Pt Pt Si Si Pt Pt Si Si Si Si Pt Pt Si Si Pt Pt Si Si Si Si Pt Pt Si Si Pt Pt Si Si Si Si Pt Pt Si Si Pt Pt Si Si Si Si Pt Pt Si Si Pt Pt Si Si Si Si Pt Pt Si Si Pt Pt Si Si Si Si Pt Pt Si Si Pt Pt Si Si Si Si Pt Pt Si Si Pt Pt Si Si Si Si Pt Pt Si Si Pt Pt Si Si Si Si Pt Pt Si Si Pt Pt Si Si Si", "substrate_atoms": 140, "positions_from_the_learned_potential_A": [[-3.67, 7.32, 7.2], [-5.5, 5.49, 7.01], [-5.49, 5.49, 9.63], [-7.33, 7.32, 9.7], [-7.33, 3.66, 12.27], [-5.49, 5.49, 12.27], [-5.49, 5.49, 14.86], [-3.66, 3.66, 14.86], [-7.33, 3.66, 17.45], [-5.49, 5.49, 17.45], [-5.49, 5.51, 20.06], [-7.3, 3.69, 20.05], [-7.34, 3.69, 22.61], [-5.51, 5.5, 22.79], [-3.67, 10.99, 7.2], [-5.5, 9.15, 7.01], [-5.49, 9.16, 9.63], [-7.33, 10.99, 9.7], [-7.33, 7.33, 12.27], [-5.49, 9.16, 12.27], [-5.49, 9.16, 14.86], [-3.66, 7.33, 14.86], [-7.33, 7.33, 17.45], [-5.49, 9.16, 17.45], [-5.49, 9.18, 19.96], [-7.3, 7.33, 20.06], [-7.42, 7.29, 22.63], [-5.54, 9.18, 22.6], [-7.33, 3.66, 7.2], [-5.5, 12.82, 7.01], [-5.49, 12.82, 9.63], [-7.33, 14.65, 9.7], [-7.33, 10.99, 12.27], [-5.49, 12.82, 12.27], [-5.49, 12.82, 14.86], [-3.66, 10.99, 14.86], [-7.33, 10.99, 17.45], [-5.49, 12.82, 17.45], [-5.49, 12.84, 20.0], [-7.33, 10.99, 20.0], [-7.34, 10.99, 22.51], [-5.48, 12.83, 22.5], [-0.0, 7.32, 7.2], [-1.83, 5.49, 7.01], [-1.83, 5.49, 9.63], [-3.66, 7.32, 9.7], [-3.66, 3.66, 12.27], [-1.83, 5.49, 12.27], [-1.83, 5.49, 14.86], [-0.0, 3.66, 14.86], [-3.66, 3.66, 17.45], [-1.83, 5.49, 17.45], [-1.82, 5.49, 19.96], [-3.61, 3.67, 20.13], [-3.71, 3.66, 22.66], [-1.87, 5.39, 22.97], [-0.0, 10.99, 7.2], [-1.83, 9.15, 7.01], [-1.83, 9.16, 9.63], [-3.66, 10.99, 9.7], [-3.66, 7.33, 12.27], [-1.83, 9.16, 12.27], [-1.83, 9.16, 14.86], [-0.0, 7.33, 14.86], [-3.66, 7.33, 17.45], [-1.83, 9.16, 17.45], [-1.84, 9.16, 19.94], [-3.65, 7.31, 20.16], [-3.75, 7.33, 22.81], [-1.85, 9.13, 22.51], [-3.67, 3.66, 7.2], [-1.83, 12.82, 7.01], [-1.83, 12.82, 9.63], [-7.33, 3.66, 9.7], [-3.66, 10.99, 12.27], [-5.49, 1.83, 12.27], [-1.83, 12.82, 14.86], [-0.0, 10.99, 14.86], [-3.66, 10.99, 17.45], [-1.83, 12.82, 17.45], [-5.49, 1.85, 20.03], [-3.64, 10.98, 20.05], [-3.62, 11.16, 22.62], [-5.44, 1.89, 22.64], [-7.33, 7.32, 7.2], [-9.16, 5.49, 7.01], [-9.16, 5.49, 9.63], [-0.0, 3.66, 9.7], [0.0, 0.0, 12.27], [-9.16, 5.49, 12.27], [-9.16, 5.49, 14.86], [-7.33, 3.66, 14.86], [0.0, 0.0, 17.45], [-9.16, 5.49, 17.45], [-9.17, 5.5, 20.07], [-0.06, 0.03, 20.1], [-10.87, 3.65, 22.68], [-9.16, 5.48, 22.66], [-7.33, 10.99, 7.2], [1.83, 5.49, 7.01], [-9.16, 9.16, 9.63], [-0.0, 7.32, 9.7], [0.0, 3.66, 12.27], [-9.16, 9.16, 12.27], [1.83, 5.49, 14.86], [-7.33, 7.33, 14.86], [0.0, 3.66, 17.45], [1.83, 5.49, 17.45], [1.81, 5.47, 20.02], [-0.07, 3.64, 20.16], [0.11, 3.63, 22.83], [1.82, 5.49, 22.52], [3.66, 10.99, 7.2], [1.83, 9.15, 7.01], [1.83, 9.16, 9.63], [-0.0, 10.99, 9.7], [0.0, 7.33, 12.27], [1.83, 9.16, 12.27], [1.83, 9.16, 14.86], [-7.33, 10.99, 14.86], [0.0, 7.33, 17.45], [1.83, 9.16, 17.45], [1.83, 9.14, 19.96], [-0.04, 7.32, 20.08], [-0.02, 7.2, 22.67], [1.86, 9.16, 22.57], [-0.0, 3.66, 7.2], [-1.83, 1.83, 7.01], [-1.83, 1.83, 9.63], [-3.66, 3.66, 9.7], [0.0, 10.99, 12.27], [-1.83, 1.83, 12.27], [-1.83, 1.83, 14.86], [3.66, 10.99, 14.86], [0.0, 10.99, 17.45], [-1.83, 1.83, 17.45], [-1.83, 1.83, 19.92], [0.03, 11.01, 20.14], [0.01, 11.01, 22.76], [-1.84, 1.81, 23.21], [-7.33, 5.0, 37.79], [-5.07, 5.66, 37.04], [-5.92, 3.13, 37.02], [-3.0, 11.89, 36.92], [-4.33, 7.88, 36.93], [-2.25, 8.02, 35.79], [-1.42, 10.53, 35.79], [-4.33, 1.79, 35.82], [-3.0, 5.78, 35.83], [-5.5, 4.39, 34.73], [-3.67, 9.88, 34.67], [-6.92, 6.25, 33.57], [-7.75, 3.74, 33.55], [-4.85, 12.48, 33.55], [-6.16, 8.5, 33.55], [-4.08, 8.62, 32.36], [-3.26, 11.14, 32.37], [-6.16, 2.39, 32.37], [-4.85, 6.37, 32.37], [-7.34, 4.99, 31.28], [-5.5, 10.49, 31.17], [-5.06, 5.63, 30.09], [-5.92, 3.14, 30.1], [-3.02, 11.89, 30.11], [-4.31, 7.88, 30.09], [-2.19, 7.99, 28.97], [-1.47, 10.54, 28.88], [-4.36, 1.81, 28.86], [-2.97, 5.74, 28.93], [-5.44, 4.45, 27.78], [-3.68, 9.88, 27.8], [-6.93, 6.27, 26.69], [-7.68, 3.75, 26.62], [-4.84, 12.54, 26.7], [-6.15, 8.48, 26.66], [-3.96, 8.47, 25.65], [-3.43, 11.1, 25.46], [-6.22, 2.32, 25.39], [-4.78, 6.3, 25.66], [-1.84, 9.3, 24.74], [-0.0, 2.56, 37.79], [-8.74, 6.89, 37.04], [-9.58, 4.35, 37.02], [-6.66, 13.11, 36.92], [-7.99, 9.1, 36.93], [-5.91, 9.24, 35.79], [-5.08, 11.75, 35.79], [-7.99, 3.01, 35.82], [-6.67, 7.0, 35.83], [-9.17, 5.61, 34.73], [-7.33, 11.1, 34.67], [0.41, 3.81, 33.57], [-0.42, 1.3, 33.55], [2.48, 10.04, 33.55], [1.17, 6.06, 33.55], [-7.74, 9.84, 32.36], [-6.93, 12.36, 32.37], [-9.82, 3.62, 32.37], [-8.51, 7.59, 32.37], [-0.01, 2.55, 31.28], [1.82, 8.05, 31.17], [-8.76, 6.86, 30.07], [-9.59, 4.35, 30.1], [-6.69, 13.1, 30.1], [-7.99, 9.08, 30.11], [-5.91, 9.25, 28.92], [-5.09, 11.77, 28.94], [-7.99, 3.04, 28.89], [-6.66, 6.99, 28.94], [-9.17, 5.72, 27.74], [-7.33, 11.12, 27.77], [0.29, 3.87, 26.45], [-0.38, 1.33, 26.74], [2.46, 10.12, 26.65], [1.18, 6.03, 26.67], [-7.73, 9.87, 25.56], [-6.93, 12.41, 25.56], [-9.81, 3.65, 25.6], [-8.51, 7.6, 25.52], [-5.5, 10.13, 24.69], [-3.67, 3.78, 37.79], [-1.41, 4.44, 37.04], [-2.25, 1.91, 37.02], [0.66, 10.67, 36.92], [-0.67, 6.66, 36.93], [1.41, 6.8, 35.79], [2.25, 9.31, 35.79], [-0.67, 0.57, 35.82], [0.66, 4.55, 35.83], [-1.84, 3.17, 34.73], [-0.0, 8.66, 34.67], [-3.26, 5.03, 33.57], [-4.09, 2.52, 33.55], [-1.18, 11.26, 33.55], [-2.49, 7.28, 33.55], [-0.41, 7.4, 32.36], [0.4, 9.91, 32.37], [-2.5, 1.17, 32.37], [-1.18, 5.15, 32.37], [-3.67, 3.77, 31.28], [-1.84, 9.27, 31.17], [-1.39, 4.38, 30.1], [-2.3, 1.9, 30.09], [0.62, 10.64, 30.08], [-0.63, 6.61, 30.13], [1.43, 6.75, 28.93], [2.22, 9.29, 28.89], [-0.69, 0.55, 28.96], [0.64, 4.49, 28.8], [-1.89, 3.07, 27.78], [-0.01, 8.66, 27.8], [-3.09, 4.98, 26.66], [-4.18, 2.57, 26.59], [-1.35, 11.36, 26.64], [-2.3, 7.2, 26.72], [-0.26, 7.5, 25.51], [0.32, 10.12, 25.56], [-2.46, 1.32, 25.46], [-1.17, 5.33, 25.25], [1.84, 8.36, 24.71]], "relaxed_positions_A": [[-3.67, 7.32, 7.2], [-5.5, 5.49, 7.01], [-5.49, 5.49, 9.63], [-7.33, 7.32, 9.7], [-7.33, 3.66, 12.27], [-5.49, 5.49, 12.27], [-5.49, 5.49, 14.86], [-3.66, 3.66, 14.86], [-7.33, 3.66, 17.45], [-5.49, 5.49, 17.45], [-5.5, 5.49, 20.13], [-7.31, 3.67, 20.04], [-7.34, 3.63, 22.71], [-5.54, 5.47, 22.74], [-3.67, 10.99, 7.2], [-5.5, 9.15, 7.01], [-5.49, 9.16, 9.63], [-7.33, 10.99, 9.7], [-7.33, 7.33, 12.27], [-5.49, 9.16, 12.27], [-5.49, 9.16, 14.86], [-3.66, 7.33, 14.86], [-7.33, 7.33, 17.45], [-5.49, 9.16, 17.45], [-5.48, 9.15, 19.99], [-7.3, 7.32, 20.05], [-7.44, 7.26, 22.69], [-5.53, 9.13, 22.61], [-7.33, 3.66, 7.2], [-5.5, 12.82, 7.01], [-5.49, 12.82, 9.63], [-7.33, 14.65, 9.7], [-7.33, 10.99, 12.27], [-5.49, 12.82, 12.27], [-5.49, 12.82, 14.86], [-3.66, 10.99, 14.86], [-7.33, 10.99, 17.45], [-5.49, 12.82, 17.45], [-5.5, 12.83, 20.04], [-7.34, 10.96, 19.99], [-7.39, 10.89, 22.52], [-5.5, 12.76, 22.5], [-0.0, 7.32, 7.2], [-1.83, 5.49, 7.01], [-1.83, 5.49, 9.63], [-3.66, 7.32, 9.7], [-3.66, 3.66, 12.27], [-1.83, 5.49, 12.27], [-1.83, 5.49, 14.86], [0.0, 3.66, 14.86], [-3.66, 3.66, 17.45], [-1.83, 5.49, 17.45], [-1.81, 5.45, 20.02], [-3.6, 3.66, 20.11], [-3.73, 3.65, 22.75], [-1.94, 5.41, 22.99], [-0.0, 10.99, 7.2], [-1.83, 9.15, 7.01], [-1.83, 9.16, 9.63], [-3.66, 10.99, 9.7], [-3.66, 7.33, 12.27], [-1.83, 9.16, 12.27], [-1.83, 9.16, 14.86], [0.0, 7.33, 14.86], [-3.66, 7.33, 17.45], [-1.83, 9.16, 17.45], [-1.84, 9.15, 19.97], [-3.64, 7.29, 20.13], [-3.77, 7.27, 22.92], [-1.87, 9.11, 22.56], [-3.67, 3.66, 7.2], [-1.83, 12.82, 7.01], [-1.83, 12.82, 9.63], [-7.33, 3.66, 9.7], [-3.66, 10.99, 12.27], [-5.49, 1.83, 12.27], [-1.83, 12.82, 14.86], [0.0, 10.99, 14.86], [-3.66, 10.99, 17.45], [-1.83, 12.82, 17.45], [-5.48, 1.84, 20.04], [-3.64, 10.96, 20.03], [-3.59, 11.16, 22.65], [-5.39, 1.83, 22.54], [-7.33, 7.32, 7.2], [-9.16, 5.49, 7.01], [-9.16, 5.49, 9.63], [-0.0, 3.66, 9.7], [0.0, 0.0, 12.27], [-9.16, 5.49, 12.27], [-9.16, 5.49, 14.86], [-7.33, 3.66, 14.86], [0.0, 0.0, 17.45], [-9.16, 5.49, 17.45], [-9.2, 5.51, 20.09], [-0.06, 0.0, 20.09], [-10.86, 3.57, 22.78], [-9.16, 5.41, 22.62], [-7.33, 10.99, 7.2], [1.83, 5.49, 7.01], [-9.16, 9.16, 9.63], [-0.0, 7.32, 9.7], [0.0, 3.66, 12.27], [-9.16, 9.16, 12.27], [1.83, 5.49, 14.86], [-7.33, 7.33, 14.86], [0.0, 3.66, 17.45], [1.83, 5.49, 17.45], [1.77, 5.41, 20.05], [-0.05, 3.63, 20.01], [0.32, 3.44, 23.63], [1.75, 5.43, 22.52], [3.66, 10.99, 7.2], [1.83, 9.15, 7.01], [1.83, 9.16, 9.63], [-0.0, 10.99, 9.7], [0.0, 7.33, 12.27], [1.83, 9.16, 12.27], [1.83, 9.16, 14.86], [-7.33, 10.99, 14.86], [0.0, 7.33, 17.45], [1.83, 9.16, 17.45], [1.83, 9.12, 19.98], [-0.05, 7.32, 20.07], [-0.07, 7.15, 22.72], [1.85, 9.12, 22.59], [-0.0, 3.66, 7.2], [-1.83, 1.83, 7.01], [-1.83, 1.83, 9.63], [-3.66, 3.66, 9.7], [0.0, 10.99, 12.27], [-1.83, 1.83, 12.27], [-1.83, 1.83, 14.86], [3.66, 10.99, 14.86], [0.0, 10.99, 17.45], [-1.83, 1.83, 17.45], [-1.81, 1.84, 19.95], [0.05, 10.98, 20.11], [0.03, 10.98, 22.82], [-1.82, 1.8, 23.29], [-7.3, 5.1, 37.85], [-5.04, 5.75, 37.1], [-5.88, 3.22, 37.08], [-2.96, 11.98, 36.98], [-4.3, 7.97, 36.99], [-2.22, 8.11, 35.86], [-1.38, 10.62, 35.85], [-4.3, 1.88, 35.88], [-2.97, 5.87, 35.9], [-5.47, 4.48, 34.8], [-3.63, 9.97, 34.74], [-6.89, 6.34, 33.64], [-7.72, 3.83, 33.62], [-4.81, 12.57, 33.61], [-6.12, 8.59, 33.61], [-4.04, 8.71, 32.43], [-3.23, 11.23, 32.43], [-6.13, 2.48, 32.43], [-4.81, 6.46, 32.43], [-7.3, 5.08, 31.35], [-5.47, 10.58, 31.24], [-5.07, 5.75, 30.1], [-5.83, 3.24, 30.16], [-2.98, 12.01, 30.18], [-4.28, 7.97, 30.16], [-2.12, 8.08, 29.09], [-1.48, 10.63, 28.92], [-4.34, 1.88, 28.85], [-2.94, 5.84, 28.99], [-5.44, 4.48, 27.83], [-3.66, 10.0, 27.81], [-6.96, 6.33, 26.79], [-7.64, 3.81, 26.68], [-4.85, 12.62, 26.73], [-6.17, 8.54, 26.76], [-3.97, 8.53, 25.79], [-3.43, 11.15, 25.48], [-6.28, 2.38, 25.36], [-4.79, 6.36, 25.73], [-1.84, 9.37, 24.79], [0.03, 2.65, 37.85], [-8.7, 6.98, 37.1], [-9.55, 4.44, 37.08], [-6.63, 13.2, 36.98], [-7.96, 9.2, 36.99], [-5.88, 9.33, 35.86], [-5.05, 11.84, 35.85], [-7.96, 3.1, 35.88], [-6.63, 7.09, 35.9], [-9.13, 5.7, 34.8], [-7.3, 11.19, 34.74], [0.44, 3.9, 33.64], [-0.39, 1.39, 33.62], [2.51, 10.13, 33.61], [1.2, 6.15, 33.61], [-7.71, 9.93, 32.43], [-6.89, 12.45, 32.43], [-9.79, 3.71, 32.43], [-8.48, 7.68, 32.43], [0.02, 2.64, 31.35], [1.86, 8.14, 31.24], [-8.76, 6.96, 30.11], [-9.54, 4.45, 30.16], [-6.66, 13.21, 30.17], [-7.96, 9.17, 30.18], [-5.87, 9.36, 29.0], [-5.07, 11.86, 29.03], [-7.94, 3.12, 28.94], [-6.66, 7.13, 29.0], [-9.19, 5.85, 27.78], [-7.28, 11.24, 27.81], [0.34, 3.98, 26.39], [-0.37, 1.48, 26.83], [2.46, 10.28, 26.77], [1.22, 6.12, 26.68], [-7.66, 10.01, 25.58], [-6.99, 12.58, 25.66], [-9.8, 3.77, 25.62], [-8.41, 7.73, 25.47], [-5.45, 10.11, 24.68], [-3.63, 3.87, 37.85], [-1.38, 4.53, 37.1], [-2.22, 2.0, 37.08], [0.7, 10.76, 36.98], [-0.63, 6.75, 36.99], [1.45, 6.89, 35.86], [2.28, 9.4, 35.85], [-0.63, 0.66, 35.88], [0.69, 4.65, 35.9], [-1.81, 3.26, 34.8], [0.03, 8.75, 34.74], [-3.22, 5.12, 33.64], [-4.05, 2.61, 33.62], [-1.15, 11.35, 33.61], [-2.46, 7.37, 33.61], [-0.38, 7.49, 32.43], [0.43, 10.0, 32.43], [-2.47, 1.26, 32.43], [-1.15, 5.24, 32.43], [-3.64, 3.86, 31.35], [-1.81, 9.36, 31.24], [-1.36, 4.45, 30.15], [-2.28, 1.99, 30.1], [0.61, 10.75, 30.15], [-0.57, 6.66, 30.19], [1.48, 6.84, 28.99], [2.21, 9.37, 28.99], [-0.66, 0.61, 29.03], [0.66, 4.6, 28.78], [-1.83, 3.21, 27.84], [0.01, 8.68, 27.84], [-3.1, 5.02, 26.73], [-4.21, 2.66, 26.56], [-1.35, 11.46, 26.66], [-2.31, 7.23, 26.84], [-0.31, 7.56, 25.56], [0.34, 10.15, 25.68], [-2.46, 1.36, 25.5], [-1.21, 5.41, 25.24], [1.82, 8.33, 24.75]], "largest_force_eV_per_A": 0.07}, "run_times": ["structure search with the learned potential PET-MAD and D3 (260 atoms): 601 s on 16 vCPUs (AMD EPYC).", "r²SCAN+rVV10 potentials and edges of a bulk crystal in our DFT code (2 atoms): 3 s on 16 vCPUs (AMD EPYC).", "HSE06 band edges of a bulk crystal in our DFT code (2 atoms): 4 s on 16 vCPUs (AMD EPYC).", "r²SCAN+rVV10 relaxation of a slab in our DFT code, 3 runs (120 to 260 atoms): 108 to 1,143 s each on 16 vCPUs (AMD EPYC).", "r²SCAN+rVV10 single point of a slab in our DFT code (260 atoms): 410 s on 60 vCPUs (AMD EPYC).", "r²SCAN+rVV10 single point of a slab in our DFT code, 2 runs (120 to 140 atoms): 218 to 227 s each on 16 vCPUs (AMD EPYC)."]}